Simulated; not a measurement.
{"formula": "V12MnSn3", "space_group": "Pmmm", "property": "altermagnetism and spin splitting", "method": {"name": "r²SCAN", "program": "dft", "known_error": "Its classing of a given order agreed with a second analysis for all 137 antiferromagnets in our tests, so it is as sure as the calculated order and structure."}, "notes": ["The values leave out spin–orbit coupling.", "The remaining notes are on the crystal's structure and ground state.", "r²SCAN can give a metal moments that are too large, or that the real one lacks, and can choose the wrong order."], "caution": "The crystal's structure or ground state is in some doubt; see the notes after the results.", "structure": {"cell": {"a": 4.905, "b": 4.871, "c": 9.761}, "sites": [["V", "2m", 0, 0.2619, 0], ["V", "2n", 0, 0.2475, 0.5], ["V", "2s", 0.5, 0, 0.1143], ["V", "2s", 0.5, 0, 0.3696], ["V", "4x", 0.2623, 0.5, 0.238], ["Mn", "1f", 0.5, 0.5, 0], ["Sn", "1h", 0.5, 0.5, 0.5], ["Sn", "2q", 0, 0, 0.249]], "relaxed_in": "r²SCAN", "starting_structure": "a guess, made by putting other elements into a known structure and scaling its cell"}, "values": {"is_altermagnet": false, "largest_spin_moment_within_a_sphere_μB": 2.53}, "ground_state": {"method": "r²SCAN", "program": "dft", "energy_above_hull_meV_per_atom": 53, "magnetic_order": "antiferromagnetic", "kind_of_order_is_decided_in_this_method": false}, "notes_on_the_results": {"notes": ["In the calculated order, spins are parallel out to 2.33 Å, and opposed in all of the V4–V4 pairs at 2.55 Å and in none of the V5–V5 pairs at 2.57 Å. That leaves out the V atoms with smaller moments. An element's sites are numbered as they come in the structure. The real crystal's pattern can be another.", "It isn't an altermagnet, since a translation takes one spin's atoms to the other's, which makes the two spins' bands the same at every k-point. None of the orders that were searched is one.", "The remaining notes are on the crystal's structure and ground state.", "The magnetic order is undecided, since the lowest states are too close to rank with confidence."]}}